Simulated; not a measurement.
{"subject": "a clean grain boundary", "material": "RhAl (CsCl type)", "boundary": "Σ5 (310)[001] symmetric tilt boundary", "method": "Plane-wave PAW DFT in our DFT code, at 0 K, without vibrations or spin–orbit coupling. The cell is a periodic bicrystal of 52 atoms, with two equivalent boundaries about 13 Å apart. r²SCAN relaxed its atoms (to 0.01 eV/Å, from a shaken start in place of the program's test for saddles) and its third vector, with the other two held at r²SCAN's bulk lattice. The boundary's energy is the bicrystal's excess over the perfect crystal, on the same k-points in the plane. The work of separation is the energy to part one boundary into two faces in 2 times its repeat, so it has no plastic work and no larger reconstruction. The faces are as the cut leaves them, and may keep part of the boundary. They may also be rough, or rebuild within that repeat as they relax. r²SCAN relaxed the faces on a coarser mesh, and their energy is on one as fine as the bicrystal's. The values in PBEsol and RPBE are single points on r²SCAN's structures, scaled evenly to each method's own bulk volume. The bicrystal's mesh has 128 k-points, a Gaussian smearing of 0.15 eV is extrapolated to none, and the smooth cutoff's middle is 450 eV in r²SCAN, 450 eV in PBEsol and 450 eV in RPBE. The search for lower electronic states was on for these energies.", "search": "Potentials only proposed the structures. 1,000 trials, many with annealing, varied the grains' slide and the boundary's number of atoms, in repeats of up to 3 coincidence cells, at the crystal's own composition. Most ran on the learned potential NEP89, and the learned potential PET-MAD ranked the best. The first two searches, which were independent, ended on the same energy. r²SCAN relaxed 5 candidates, and this is the lowest that ended soundly, or the simplest within 0.003 J/m² plus 0.7% of it. The cut is the weakest that the potential found in 548 trials, in the boundary's own repeat and a larger one. It tried flat and wavy cuts, and others from annealing which side each atom goes to, on a fitted count of broken bonds.", "lab_check": "Our energies of conducting compounds' boundaries have no lab check, as we found no usable measurement.", "our_tests": "These are of samples from all our crystals. Of 62 boundaries searched again, about three times as long and from other seeds, 4 fell by 3 to 5% in energy and no other by over 1%. In 30, grains 1.7 times as thick changed the energy by 1.3% on average (at most 6.5%), and the excess volume by 0.03 Å (10% of its mean). Relaxing 13 again, with no symmetry and the program's own tolerances and test for saddles, left 12 within 0.5%, while one grain of the other transformed. On six, VASP's r²SCAN was within 3% of our DFT code's in the work of separation, and in the energy within 4%, or 0.003 J/m² for a twin of 0.02.", "doubts": ["Its work of separation is an upper bound, as a larger repeat or a further search may find a weaker cut."], "geometry": {"relation": "The upper grain is the lower one turned by 180° about the boundary's normal.", "disorientation_deg": 36.9, "lower_grain's_directions": {"x": "[001]", "y": "[1-30]"}, "r²SCAN_lattice_constants_A": [2.979, 2.979, 2.979], "in_series": ["symmetric tilt about [001], at 36.9° (the tilt angle, which is 0° on (100))", "the misorientation of the (310) twin, on other planes through [001], at 0° (the plane's inclination to (310))"]}, "boundary_energy_J_m2": {"r²SCAN": 1.503, "PBEsol": 1.473, "RPBE": 1.284}, "work_of_separation_J_m2": {"r²SCAN": 3.4, "PBEsol": 3.6, "RPBE": 2.79}, "agreement": "The methods agree on the sign of the boundary's energy, and span 15% of r²SCAN's value. The methods agree on the sign of the work of separation, and span 24% of r²SCAN's value.", "r²SCAN_plain_faces": {"about": "r²SCAN relaxed the perfect crystal's slab, 14 Å thick or more and in its smallest repeat, at the flat cut on this plane that the potential found weakest. Where the grains' planes differ, it's the mean of their two slabs. The work to those faces is the work of that cleaving less the boundary's energy.", "work_of_cleaving_the_perfect_crystal_J_m2": 5.01, "work_of_separation_to_those_faces_J_m2": 3.5}, "r²SCAN_form": {"about": "A bond joins unlike atoms within 3.22 Å, so any between like atoms go uncounted. An atom is disturbed if its nearest shells, of twelve or more atoms, lie, as a root mean square, over a tenth of the shortest bond from their places in either grain. A hole's radius is the distance from its middle to the nearest nucleus. Counts are for one boundary.", "excess_volume_A3_per_A2": 0.47, "repeat_in_coincidence_cells": 1, "repeat's_area_A2": 28.1, "the_boundary's_plane_is": "a mirror", "disturbed_atoms_per_nm2": 35.6, "net_bonds_missing_per_nm2": 14.3, "bonds_cut_in_separation_per_nm2": 32.1, "shortest_distances_A": {"bicrystal": {"Al–Al": 2.6, "Al–Rh": 2.47, "Rh–Rh": 2.59}, "bulk": {"Al–Al": 2.98, "Al–Rh": 2.58, "Rh–Rh": 2.98}}, "roomiest_hole's_radius_A": {"bicrystal": 2.24, "bulk": 1.67}}, "r²SCAN_sites": {"about": "The 7 most disturbed of the boundary's unlike sites, and then the bulk's.", "columns": ["element", "height_over_the_boundary_A", "in_each_repeat", "bonds", "shortest_bond_A", "mean_bond_A", "voronoi_volume_A3"], "rows": [["Al", 0.0, 1, 8, 2.69, 2.71, 15.7], ["Rh", 0.0, 1, 8, 2.62, 2.65, 15.0], ["Rh", 1.29, 2, 6, 2.47, 2.55, 14.3], ["Al", 1.3, 2, 6, 2.5, 2.55, 14.2], ["Al", 1.94, 2, 8, 2.51, 2.64, 14.4], ["Rh", 2.08, 2, 8, 2.53, 2.61, 13.9], ["Rh", 3.06, 2, 8, 2.5, 2.58, 13.3], ["Rh", "bulk", null, 8, 2.58, 2.58, 13.2], ["Al", "bulk", null, 8, 2.58, 2.58, 13.2]]}, "r²SCAN_other_forms": [{"repeat_in_coincidence_cells": 2, "boundary_energy_J_m2": 1.712, "excess_volume_A3_per_A2": 0.52}, {"repeat_in_coincidence_cells": 1, "boundary_energy_J_m2": 1.731, "excess_volume_A3_per_A2": 0.54}], "r²SCAN_structure": {"about": "The relaxed bicrystal, in Cartesian Å. One boundary lies at z = 12.71, and the other at about 0.", "cell": [[2.979, 0.0, 0.0], [0.0, 9.419, 0.0], [0.0, 0.0, 25.427]], "atoms": ["Al 1.49 8.92 0.00", "Rh 0.00 4.36 0.00", "Rh 0.00 1.32 1.29", "Al 1.49 6.07 1.30", "Al 1.49 3.24 1.94", "Rh 0.00 7.96 2.08", "Rh 0.00 5.10 3.06", "Al 1.49 0.45 3.06", "Al 1.49 7.06 3.97", "Rh 0.00 2.35 4.02", "Al 1.49 4.20 4.95", "Rh 0.00 8.94 4.96", "Rh 0.00 6.11 5.86", "Al 1.49 1.42 5.88", "Al 1.49 8.00 6.84", "Rh 0.00 3.31 6.86", "Rh 0.00 0.48 7.76", "Al 1.49 5.21 7.76", "Rh 0.00 7.07 8.69", "Al 1.49 2.36 8.75", "Al 1.49 8.97 9.66", "Rh 0.00 4.32 9.66", "Rh 0.00 1.46 10.64", "Al 1.49 6.18 10.78", "Al 1.49 3.35 11.41", "Rh 0.00 8.09 11.42", "Al 1.49 0.50 12.71", "Rh 0.00 5.06 12.71", "Rh 0.00 8.09 14.01", "Al 1.49 3.35 14.02", "Al 1.49 6.18 14.65", "Rh 0.00 1.46 14.79", "Rh 0.00 4.32 15.77", "Al 1.49 8.97 15.77", "Al 1.49 2.36 16.68", "Rh 0.00 7.07 16.74", "Al 1.49 5.21 17.66", "Rh 0.00 0.48 17.67", "Rh 0.00 3.31 18.57", "Al 1.49 8.00 18.59", "Al 1.49 1.42 19.55", "Rh 0.00 6.11 19.57", "Rh 0.00 8.94 20.47", "Al 1.49 4.20 20.48", "Rh 0.00 2.35 21.40", "Al 1.49 7.06 21.46", "Al 1.49 0.45 22.37", "Rh 0.00 5.10 22.37", "Rh 0.00 7.96 23.35", "Al 1.49 3.24 23.49", "Al 1.49 6.07 24.12", "Rh 0.00 1.32 24.13"]}, "run_times": ["search for the boundary's low forms, on the learned potential NEP89 (in LAMMPS) and the learned potential PET-MAD, 2 runs: 475 to 519 s each on 16 vCPUs (AMD EPYC, Intel Xeon).", "r²SCAN relaxation of the bulk, in our DFT code (2 atoms): 17 s on 16 vCPUs (AMD EPYC).", "r²SCAN relaxation of one form of the boundary, with single points of it and of the perfect crystal, in our DFT code, 5 runs (52 to 112 atoms): 75 to 291 s each on 16 vCPUs (AMD EPYC).", "choice of the supercell (156 atoms): 1 s on 16 vCPUs (AMD EPYC).", "r²SCAN relaxation of the boundary's supercell, in our DFT code, 2 runs (156 atoms): 42 to 72 s each on 16 vCPUs (AMD EPYC).", "search for the weakest cut, on the learned potential PET-MAD, 2 runs (52 to 104 atoms): 65 to 79 s each on 16 vCPUs (AMD EPYC).", "r²SCAN relaxation and single point of the cleaved cell, in our DFT code, 2 runs (52 atoms): 253 to 257 s each on 16 vCPUs (AMD EPYC).", "r²SCAN single points of the bicrystal and the perfect crystal, in our DFT code, 2 runs (52 atoms): 170 to 199 s each on 16 vCPUs (AMD EPYC).", "search for the weakest cut, by annealing on broken bonds and then on the learned potential PET-MAD, 2 runs (52 to 104 atoms): 85 to 116 s each on 16 vCPUs (Intel Xeon).", "r²SCAN relaxation and single point of the cleaved cell, in our DFT code, 2 runs (30 to 104 atoms): 25 to 45 s each on one H100.", "PBEsol relaxation of the bulk, in our DFT code (2 atoms): 13 s on 16 vCPUs (AMD EPYC).", "PBEsol single points of the bicrystal and the perfect crystal, in our DFT code (52 atoms): 88 s on 16 vCPUs (AMD EPYC).", "PBEsol single point of the cleaved cell, in our DFT code (104 atoms): 21 s on one H100.", "RPBE relaxation of the bulk, in our DFT code (2 atoms): 14 s on 16 vCPUs (AMD EPYC).", "RPBE single points of the bicrystal and the perfect crystal, in our DFT code (52 atoms): 88 s on 16 vCPUs (AMD EPYC).", "RPBE single point of the cleaved cell, in our DFT code (104 atoms): 27 s on one H100.", "r²SCAN single points of the bicrystal and the perfect crystal, in our DFT code (112 atoms): 454 s on 32 vCPUs (AMD EPYC).", "search for the perfect crystal's weakest flat cut, on the learned potential PET-MAD (30 atoms): 20 s on 8 vCPUs (AMD EPYC)."]}